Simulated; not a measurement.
{"title": "Electromigration barriers: the Si vacancy in CoSi2", "crystal": {"formula": "CoSi2", "structure": "fluorite", "space group": "Fm-3m (225)", "r²SCAN conventional cell's edges in Å, and its angles": [5.316, 5.316, 5.316, 90.0, 90.0, 90.0]}, "method": "Plane-wave PAW DFT in our DFT code, in a periodic cell of 96 sites, at the perfect crystal's lattice at 0 K, with no spin–orbit coupling or zero-point energy. The learned potential PET-MAD proposed the starting structures, and gives none of the values. Structures and vibrations are r²SCAN's, with collinear spin in a defect's cell, started on its Co, with 0.25 eV of Gaussian smearing and k-points about 0.21 Å⁻¹ apart. Energies are single points on an interpolated mesh that is three times as fine, extrapolated from 0.15 eV of smearing to none, each with a search for lower electronic and magnetic states at 0.42 Å⁻¹. PBEsol and RPBE take those structures, scaled to their own volumes of the crystal. The smooth cutoff's middle is 510 eV in r²SCAN and 390 eV in the others. Each energy is corrected to zero pressure, by r²SCAN's stress and bulk modulus.", "lab_check": "This method missed its lab check. The main method differed from the measured values of 12 energies of vacancies' formation and migration by 12% on average; 5 elements' activation energies of self-diffusion by 3% on average; 5 elements' diffusion coefficients at high temperatures by a factor of 6.9 on average (all too low); 7 tracers' activation energies in compounds by 27% on average (5 too high); and 4 tracers' diffusion coefficients in compounds by a factor of 110 on average (all too low). Those are in Al, Co, Cu, Mo, MoSi2, Ni2Si, Ni3Al, NiAl, TiAl and W, and we found no firm value for Ru, Rh or Ir. Only the compounds' tracers were outside our limits. Compounds were taken as exactly stoichiometric, though a slight excess of one element can move their energies by more than these misses.", "our_tests": "In r²SCAN, in five or six crystals of high symmetry, cells of over twice the size moved 24 single defects' formation energies by 2% on average (0.13 eV at most), and 10 vacancies' barriers by 2% (0.08 eV). One of those cells' 9 searches for an interstitial missed its lowest form, by 0.2 eV. Denser k-points moved such energies by under 1% on average, and prefactors by up to threefold. A second search, on another potential, repeated 20 of 20 defects' barriers, and VASP's single points differed on 13 by under 1% on average (0.04 eV at most). A search can still miss a lower form or route. ", "about": "As this defect travels it carries 1 Si atom the other way. A migration barrier is the highest saddle of the lowest route found on which the defect advances without end, over the lowest form that has the same atoms, which needn't lie on that route. How much it carries depends on its number too, so the activation energy adds its formation energy, with atoms taken from or given to the bulk. That is an effective energy at 300 °C, with the chemical potentials that the bulk's single defects set at the exact composition. Rates are from classical harmonic transition-state theory, with the forms in equilibrium with each other, and are poor for barriers under about 0.15 eV. All methods use r²SCAN's vibrations of all the free atoms, in which any mode under 1.0 THz counts as that, but for a saddle's unstable one. Diffusion is that of a walk on the listed hops. A hop with no prefactor of its own takes that of r²SCAN's limiting one, and a form with no vibrations of its own takes the entropy of r²SCAN's lowest. The walk's count of parallel paths can be threefold off. The temperatures stand for a working chip, an accelerated test and the hottest step in making its wiring, at zero pressure. The current's force isn't calculated here. Lengths are in Å, volumes in Å³, charges in e and moments in μB. Bader charges are rough, and are left out where the program found their basins unstable.", "search": {"about": "The potential tried hops of near atoms of either element into an empty site, and of two in a chain where one alone fell back. The defect had to stay within about 5 Å across, with at most three further misplaced atoms or empty sites. It sought no saddle over 7 eV. r²SCAN screened the likely hops by single points, and refined the lowest routes by climbing-image elastic bands.", "on the potential": {"forms": 19, "elastic bands": 26}, "in r²SCAN": {"single points": 6, "relaxations": 1, "elastic bands": 1}}, "effective formation energy of its lowest form, eV": {"r²SCAN": 2.41, "PBEsol": 2.51, "RPBE": 2.04, "spread": "0.47 eV, or 20% of their mean size"}, "supercell": [[0.0, 10.6311, 0.0], [0.0, 0.0, 10.6311], [10.6311, 0.0, 0.0]], "perfect crystal, in r²SCAN": {"Si": {"mean Bader charge": 0.58, "mean Bader volume": 12.1}, "Co": {"mean Bader charge": -1.16, "mean Bader volume": 13.4}}, "forms, with energies over each method's lowest": [{"form": 1, "energy, eV": {"r²SCAN": 0.0, "PBEsol": 0.0, "RPBE": 0.0}, "in r²SCAN": {"parts": [{"part": "Si vacancy", "neighbours": {"Co": "4 at 2.15", "Si": "6 at 2.70"}, "neighbours in the perfect cell": {"Co": "4 at 2.30", "Si": "6 at 2.66"}, "neighbours' mean Bader charges": {"Co": -0.83, "Si": 0.53}}], "structure": {"elements, in order": "Si63Co32", "positions": [[9.3062, 3.9907, 3.9906], [9.2832, 3.9676, 1.3379], [1.3289, 6.6444, 3.9696], [9.2831, 1.338, 3.9676], [1.3288, 3.9697, 6.6443], [1.3288, 1.3289, 1.3288], [4.0432, 3.9301, 3.93], [4.0056, 3.9676, 1.3198], [6.6445, 6.6444, 3.9883], [6.6443, 6.6444, 1.3288], [9.2455, 9.3589, 3.93], [9.2831, 9.3212, 1.3198], [1.3288, 1.3289, 3.9884], [4.0055, 1.3198, 3.9677], [6.6443, 3.9885, 6.6444], [6.6534, 3.9677, 3.9676], [9.2852, 6.6444, 6.6444], [9.3074, 6.6541, 3.9919], [1.3288, 9.3192, 6.6444], [6.6444, 1.3289, 6.6444], [9.2456, 3.93, 9.3587], [9.3076, 3.992, 6.654], [1.3288, 6.6444, 9.3191], [9.2832, 1.3198, 9.3211], [1.3289, 3.9884, 1.3288], [1.3288, 6.6444, 1.3288], [3.9826, 9.2982, 3.9906], [4.0055, 9.3211, 1.3379], [6.6444, 1.329, 4.0288], [1.3385, 3.992, 3.9919], [4.0036, 6.6445, 6.6443], [3.9813, 6.6348, 3.9919], [6.6443, 9.3004, 6.6444], [6.6353, 9.3212, 3.9677], [9.3039, 1.3289, 6.6444], [1.3288, 1.3289, 6.6444], [3.9826, 3.9907, 9.2981], [3.9813, 3.992, 6.6347], [6.6444, 6.6444, 9.3004], [6.6444, 6.6444, 6.6444], [9.3061, 9.2982, 9.2982], [9.3075, 9.2969, 6.6348], [1.3288, 1.3289, 9.3004], [4.0057, 1.338, 9.3212], [6.6444, 4.0286, 1.3287], [6.6353, 3.9676, 9.3212], [9.3039, 6.6444, 1.3288], [9.3075, 6.6347, 9.2968], [1.3288, 9.3005, 1.3289], [1.3191, 9.2969, 3.9919], [3.9848, 1.3289, 6.6444], [1.3289, 6.6445, 6.6444], [4.0432, 9.3588, 9.3588], [3.9813, 9.2969, 6.654], [6.6443, 1.3288, 9.2601], [1.3193, 3.992, 9.2968], [3.9849, 6.6444, 1.3287], [3.9813, 6.654, 9.2969], [6.6445, 9.26, 1.3289], [6.6535, 9.3211, 9.3211], [9.3443, 1.3288, 1.329], [1.3385, 9.2969, 9.2968], [3.9445, 1.3289, 1.3288], [5.4057, 0.0901, 0.0902], [7.8831, 2.5674, 0.0902], [7.883, 0.0902, 2.5676], [0.0127, -0.0072, -0.0071], [2.6449, 2.6649, -0.0073], [5.3084, 5.3283, -0.0072], [7.9805, 7.9604, -0.0072], [2.6449, -0.0071, 2.6649], [5.4057, 2.5675, 2.5676], [7.9804, 5.3283, 2.6648], [5.3083, -0.0071, 5.3283], [7.9804, 2.665, 5.3283], [7.9804, -0.0072, 7.9605], [-0.0217, 5.2938, 0.006], [2.6793, 7.995, 0.006], [0.0128, 2.665, 2.6649], [2.6795, 5.2939, 2.6517], [5.3083, 7.9605, 2.6649], [-0.0218, 0.0061, 5.2938], [2.6794, 2.6518, 5.2938], [5.3215, 5.2939, 5.2937], [7.9672, 7.995, 5.2939], [2.6795, 0.0061, 7.995], [5.3083, 2.6649, 7.9605], [7.9672, 5.2937, 7.995], [-0.0218, 7.995, 2.6517], [0.0034, 5.3192, 5.3189], [2.6542, 7.9699, 5.319], [-0.0217, 2.6518, 7.995], [2.6543, 5.3191, 7.9697], [5.3215, 7.9949, 7.995], [0.0035, 7.9698, 7.9698]]}}}], "hops, with energies likewise": [{"hop": 1, "from form": 1, "to form": 1, "moves": ["Si goes 2.74 Å along about ⟨001⟩, from Si's site to Si's site"], "saddle, eV": {"r²SCAN": 1.92, "PBEsol": 1.74, "RPBE": 1.65}, "r²SCAN Vineyard prefactor from form 1, THz": 70.0}], "directions": {"in any direction": {"the hops in one period of r²SCAN's route, each in some orientation and sense": [1, 1], "limiting hop": {"r²SCAN": 1, "PBEsol": 1, "RPBE": 1}, "migration barrier, eV": {"r²SCAN": 1.92, "PBEsol": 1.74, "RPBE": 1.65, "spread": "0.27 eV, or 15% of their mean size"}, "activation energy, with its formation, eV": {"r²SCAN": 4.33, "PBEsol": 4.25, "RPBE": 3.69, "spread": "0.64 eV, or 16% of their mean size"}, "r²SCAN migration volume": 2.9, "rates": {"r²SCAN unstable mode, i THz": 5.2, "r²SCAN Vineyard prefactor from form 1, in the fixed cell, THz": 70.0, "prefactor with thermal expansion, as used, THz": 240.0, "log10 of the passages over one such saddle each way, per second, over the number of defects in the lowest form": {"100 °C": {"r²SCAN": -11.6, "PBEsol": -9.2, "RPBE": -7.9, "spread": 3.7}, "300 °C": {"r²SCAN": -2.5, "PBEsol": -0.9, "RPBE": -0.2, "spread": 2.3}, "400 °C": {"r²SCAN": 0.0, "PBEsol": 1.3, "RPBE": 2.0, "spread": 2.0}}}, "log10 of the defect's own diffusion coefficient at 300 °C, in cm²/s": {"r²SCAN": -17.7, "PBEsol": -16.1, "RPBE": -15.3}, "limiting saddle, in r²SCAN": {"moving atoms": [{"element": "Si", "off the straight line": 0.43, "neighbours": {"Co": "2 at 2.10, 2 at 2.72", "Si": "4 at 2.79"}, "Bader charge": 0.87, "Bader volume": 13.4}], "structure": {"elements, in order": "Si63Co32", "positions": [[9.275, 3.9595, 3.9539], [9.275, 3.9594, 1.3615], [1.3246, 6.6402, 4.0184], [9.3873, 1.2756, 3.953], [1.2898, 3.9743, 6.6723], [1.3468, 1.325, 1.3099], [3.9236, 4.0439, 4.0372], [3.9237, 4.0437, 1.2786], [6.6405, 6.6623, 4.0056], [6.6405, 6.6623, 1.3099], [9.3593, 9.2392, 4.037], [9.3594, 9.2392, 1.2784], [1.3467, 1.325, 4.0056], [3.9279, 1.3476, 3.9682], [6.6327, 3.9421, 6.5799], [6.5912, 4.0719, 3.9531], [9.2897, 6.6054, 6.6723], [9.309, 6.6382, 3.992], [1.3569, 9.3091, 6.6702], [6.6451, 1.3296, 6.6782], [9.2162, 3.9006, 9.3912], [9.2162, 3.9006, 6.5553], [1.3219, 6.6375, 9.3303], [9.2577, 1.3171, 9.3666], [1.3227, 3.9935, 1.3235], [1.3246, 6.6402, 1.2971], [4.0171, 9.3326, 3.9737], [4.0172, 9.3327, 1.3417], [6.9464, 1.6308, 2.6577], [1.3226, 3.9935, 3.992], [3.9936, 6.6725, 6.6702], [3.9732, 6.6524, 3.9966], [6.6673, 9.3308, 6.6201], [6.6632, 9.2437, 3.9681], [9.2576, 1.3172, 6.5799], [1.3206, 1.3305, 6.673], [3.9717, 4.0029, 9.2806], [3.9717, 4.003, 6.666], [6.6461, 6.6361, 9.2736], [6.6461, 6.6361, 6.673], [9.3185, 9.2873, 9.2806], [9.3185, 9.2873, 6.666], [1.3206, 1.3306, 9.2736], [4.0153, 1.3518, 9.3265], [6.5912, 4.0716, 1.3624], [6.6327, 3.942, 9.3667], [9.3091, 6.6382, 1.3234], [9.2898, 6.6054, 9.2743], [1.3368, 9.2887, 1.3189], [1.3368, 9.2888, 3.9966], [4.0152, 1.3518, 6.6201], [1.3219, 6.6375, 6.6163], [4.055, 9.3705, 9.358], [4.0549, 9.3705, 6.5886], [6.6451, 1.3296, 9.2683], [1.2899, 3.9742, 9.2743], [3.9732, 6.6523, 1.3189], [3.9936, 6.6725, 9.2764], [6.6631, 9.2436, 1.3474], [6.6674, 9.3307, 9.3265], [9.3874, 1.2756, 1.3624], [1.3569, 9.3091, 9.2764], [3.9282, 1.3476, 1.3474], [5.4109, 0.0953, 0.0983], [7.8264, 2.5107, 0.2354], [8.0743, -0.1429, 2.6576], [0.0205, -0.0118, -0.0239], [2.638, 2.6706, -0.033], [5.3037, 5.336, -0.0239], [7.9862, 7.9535, -0.0331], [2.6261, -0.0177, 2.6577], [5.1726, 2.7588, 2.658], [7.9694, 5.3602, 2.6577], [5.4107, 0.0953, 5.2171], [7.8263, 2.5108, 5.0799], [7.9942, 0.0091, 7.9733], [-0.0452, 5.2703, -0.0039], [2.6897, 8.0052, -0.0112], [0.0447, 2.6538, 2.6577], [2.6364, 5.3384, 2.6578], [5.2979, 7.9417, 2.6577], [0.0205, -0.0118, 5.3394], [2.6379, 2.6706, 5.3486], [5.3037, 5.3361, 5.3394], [7.9861, 7.9536, 5.3486], [2.7273, 0.0187, 7.9733], [5.3246, 2.6787, 7.9732], [7.9552, 5.2121, 7.9734], [0.0229, 7.9519, 2.6578], [-0.0452, 5.2703, 5.3194], [2.6896, 8.0052, 5.3267], [-0.1034, 2.6397, 7.9733], [2.6343, 5.3306, 7.9733], [5.3343, 8.0428, 7.9733], [0.015, 7.9498, 7.9733]]}}}}, "for reference, copper's vacancy, calculated alike": {"migration barrier, eV": {"r²SCAN": 0.81, "PBEsol": 0.82, "RPBE": 0.69}, "activation energy, with its formation, eV": {"r²SCAN": 1.96, "PBEsol": 2.07, "RPBE": 1.68}}, "run_times": ["r²SCAN relaxation of the crystal, and its stresses in each functional, in our DFT code (3 atoms): 21 s on 16 vCPUs (AMD EPYC).", "r²SCAN relaxation in our DFT code (96 atoms): 10 s on one H200.", "r²SCAN single point, with a search for lower electronic states, in our DFT code, 3 runs (95 to 96 atoms): 20 to 28 s each on one H200.", "PBEsol single point, with a search for lower electronic states, in our DFT code, 3 runs (95 to 96 atoms): 17 to 20 s each on one H200.", "RPBE single point, with a search for lower electronic states, in our DFT code, 3 runs (95 to 96 atoms): 13 to 17 s each on one H200.", "r²SCAN vibrations in our DFT code, 4 runs (95 to 96 atoms): 16 to 427 s each on one H200.", "search for forms and paths on a learned potential (95 atoms): 693 s on 16 vCPUs (Intel Xeon).", "r²SCAN single points on proposed structures in our DFT code (95 atoms): 367 s on 16 vCPUs (AMD EPYC).", "r²SCAN relaxation in our DFT code (95 atoms): 128 s on 16 vCPUs (AMD EPYC).", "r²SCAN climbing-image elastic band in our DFT code (95 atoms): 56 s on one H200."]}